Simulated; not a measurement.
{"material": "4H SiC(10-10) on Pm-3m CsPbF₃(100)", "family": "junctions of semiconductors and insulators", "design": {"substrate": "CsPbF3", "film": "SiC 4H", "fit": 1}, "method": "One abrupt interface between two stoichiometric slabs in vacuum, at 0 K, with the film strained to the substrate. Indices are on the axes of each space group's standard setting. Each crystal was relaxed beforehand in r²SCAN+rVV10 in VASP. The learned potential PET-MAD ranked its faces and endings, and with D3 chose the arrangement, and but for magnetic metals and some other magnets set the film's thinning and inner displacements and each slab's far face, which DFT holds as they are. r²SCAN+rVV10 in our DFT code (PAW, 480 eV, dipole correction) relaxed up to 6 Å on each side of the interface, and the same atoms of each slab alone, for up to three pairs of endings. The values are those of the pair with the highest work of separation less the cost of its two cuts, which is the potential's less what the bare slabs gain in DFT. Band edges are those of the unstrained bulk crystals in HSE06, plus any spin–orbit shift, lined up by the atoms' potentials in each slab's middle, and followed to the interface along any field there. The spin–orbit shifts of CsPbF₃ are HSE06's own, on that build. They're how far the whole zone's edges move, against the mean potential, when the coupling is turned on.", "check_against_measurements": {"summary": "The valence offsets were compared with published measurements on 103 pairs, whatever face was measured, and the conduction offsets on 40, many of them derived from measured gaps. They were 0.91 and 0.93 eV off (root mean square). Half of the valence offsets were within 0.38 eV, but 19 missed by over 1 eV, and the worst by 3.9 eV. Sorted afterwards, those with a face that is said to be made neutral by a partly filled plane, or with a warning of a field, did no better than predicting no change, and those with a gap of over 6 eV were about 1.2 eV off. The work and the dipole are unchecked. About a fifth of the library was added after this comparison: most of its magnets, ordered alloys and semimetals, every crystal of over 24 atoms, and those with Pr, Nd or a noble gas.", "properties": {"valence offset": {"bar": "missed, with a mean error in a change of 0.92 eV, against a bar of 0.35 and 1.76 for predicting no change", "least_change_taken_as_resolved": "0.95 eV"}, "conduction offset": {"bar": "missed, with a mean error in a change of 0.70 eV, against a bar of 0.35 and 1.42 for predicting no change", "least_change_taken_as_resolved": "0.95 eV"}}}, "warnings": ["Nothing tests how far the two crystals would react in time, or whether this interface could be grown. Other faces, endings or oxygen contents can give very different values."], "caution": "Some of these results are doubtful; see the notes after them.", "substrate": {"formula": "CsPbF3", "space_group": "Pm-3m", "lattice_lengths_A": [4.801, 4.801, 4.801], "face": "(100)", "cells_in_the_ending": 1, "outer_planes_before_relaxing": "PbF₂, CsF at 2.4 Å", "on_the_relaxed_bare_face": "each element's outermost atom lies at a depth of 0.0 Å for Pb, 0.4 Å for F and 2.3 Å for Cs", "hse06_gap_eV": 2.59, "r2scan_rvv10_gap_without_spin_orbit_coupling_eV": 3.04, "spin_orbit_coupling_included": true, "bare_ionisation_energy_eV": 4.75, "bare_electron_affinity_eV": 2.16}, "film": {"formula": "SiC", "space_group": "P6_3mc (4H)", "lattice_lengths_A": [3.074, 3.074, 10.063], "face": "(10-10)", "cells_in_the_ending": 1, "outer_planes_before_relaxing": "SiC, Si₂C₂ at 0.9 Å, SiC at 1.8 Å, SiC at 2.7 Å", "on_the_relaxed_bare_face": "each element's outermost atom lies at a depth of 0.0 Å for C and 0.0 Å for Si", "note": "The lattice lengths are the unstrained crystal's, and the bare levels the strained film's.", "hse06_gap_eV": 3.14, "r2scan_rvv10_gap_without_spin_orbit_coupling_eV": 2.57, "spin_orbit_coupling_included": false, "bare_ionisation_energy_eV": 6.21, "bare_electron_affinity_eV": 3.07}, "fit": "3 cells of SiC(10-10) on 4 of CsPbF₃(100), with [0001] along [010], in 92.2 Å² and 248 atoms; the film is strained by +4.1% and −4.6% in the plane and −0.3% along its normal", "values": {"valence_offset_eV": 0.27, "conduction_offset_eV": 0.82, "work_of_separation_J_per_m2": 0.97, "shortest_distance_across_A": 1.67, "interface_dipole_eV": 1.73, "alignment": "staggered (type II), with the lower conduction edge in CsPbF₃ and the higher valence edge in SiC"}, "standard_errors": {}, "definitions": {"valence_offset_eV": "The film's valence edge less the substrate's.", "conduction_offset_eV": "The film's conduction edge less the substrate's.", "work_of_separation_J_per_m2": "The energy to part the interface into two relaxed slabs, with the film still strained.", "shortest_distance_across_A": "The shortest distance between an atom of the substrate and one of the film.", "interface_dipole_eV": "How far joining raises the film's levels against the substrate's, from where a common vacuum level puts them."}, "search": ["the learned potential PET-MAD, with D3's dispersion, relaxed 32 placings of 2 pairs of endings, and has a work of separation of 1.11 J/m² for this one", "CsPbF₃ ends, before relaxing and in one cell of its face, in PbF₂, CsF at 2.4 Å", "SiC ends, before relaxing and in one cell of its face, in SiC, Si₂C₂ at 0.9 Å, SiC at 1.8 Å, SiC at 2.7 Å"], "other_endings": ["in the same DFT with CsPbF₃ ending in CsF, PbF₂ at 2.4 Å, which ranks 0.09 J/m² behind: valence offset +0.26 eV, conduction offset +0.81 eV, dipole +2.76 eV and work of separation 0.87 J/m², with a bare ionisation energy of 3.71 eV for CsPbF₃ and Si–F nearest across (its joined cell's furthest atom, of Cs, moved 1.79 Å; less sure, for a rearranged joined cell and the start of a reaction or of mixing)"], "bonding": "shortest distance across 1.67 Å (Si–F, the film's atom first); contacts within 1.17 times their covalent radii and 0.7 Å of both atoms' shortest: Si–F 3.3 per nm² at 1.67–1.68 Å, C–Pb 1.1 per nm² at 2.53 Å", "structure": {"cell_A": [[9.603, 0.0, 0.0], [0.0, 9.603, 0.0], [0.0, 0.0, 50.4]], "symbols": "Cs F Pb F F Cs F Pb F F Cs F Pb F F Cs F Pb F F Cs F Pb F F Cs F Pb F F Cs F Pb F F Cs F Pb F F Cs F Pb F F Cs F Pb F F Cs F Pb F F Cs F Pb F F Cs F Pb F F Cs F Pb F F Cs F Pb F F Cs F Pb F F Si C Si Si C C Si C Si C Si Si C C Si C Si C Si Si C C Si C Si C Si Si C C Si C Si C Si Si C C Si C Si C Si Si C C Si C Si C Si Si C C Si C Si C Si Si C C Si C Si C Si Si C C Si C Si C Si Si C C Si C Si C Si Si C C Si C Si C Si Si C C Si C Si C Si Si C C Si C Si C Si Si C C Si C Si C Si Si C C Si C Si C Si Si C C Si C Si C Si Si C C Si C Si C Si Si C C Si C Si C Si Si C C Si C Si C Si Si C C Si C Si C Si Si C C Si C", "substrate_atoms": 80, "positions_from_the_learned_potential_A": [[0.02, 0.0, 7.09], [2.38, 2.4, 6.92], [2.43, 2.42, 9.22], [0.06, 2.37, 9.11], [2.35, 0.02, 9.11], [0.0, 0.0, 11.76], [2.4, 2.4, 11.76], [2.4, 2.4, 14.16], [0.0, 2.4, 14.16], [2.4, 0.0, 14.16], [0.0, 0.0, 16.57], [2.4, 2.4, 16.57], [2.4, 2.4, 18.97], [0.0, 2.4, 18.97], [2.4, 0.0, 18.97], [9.47, 0.03, 21.39], [2.01, 2.1, 22.19], [2.73, 2.74, 24.29], [0.0, 2.83, 24.46], [0.11, 9.17, 24.47], [0.02, 4.8, 7.09], [2.38, 7.2, 6.92], [2.43, 7.22, 9.22], [0.06, 7.17, 9.11], [2.35, 4.82, 9.11], [0.0, 4.8, 11.76], [2.4, 7.2, 11.76], [2.4, 7.2, 14.16], [0.0, 7.2, 14.16], [2.4, 4.8, 14.16], [0.0, 4.8, 16.57], [2.4, 7.2, 16.57], [2.4, 7.2, 18.97], [0.0, 7.2, 18.97], [2.4, 4.8, 18.97], [0.02, 4.76, 21.47], [2.15, 7.51, 21.77], [2.72, 6.88, 23.89], [0.07, 6.01, 24.48], [2.69, 4.87, 22.98], [4.82, 0.0, 7.09], [7.18, 2.4, 6.92], [7.24, 2.42, 9.22], [4.86, 2.37, 9.11], [7.15, 0.02, 9.11], [4.8, 0.0, 11.76], [7.2, 2.4, 11.76], [7.2, 2.4, 14.16], [4.8, 2.4, 14.16], [7.2, 0.0, 14.16], [4.8, 0.0, 16.57], [7.2, 2.4, 16.57], [7.2, 2.4, 18.97], [4.8, 2.4, 18.97], [7.2, 0.0, 18.97], [4.47, 0.07, 21.29], [7.74, 2.56, 21.22], [6.9, 2.39, 23.56], [4.64, 2.56, 23.07], [6.85, 9.55, 22.77], [4.82, 4.8, 7.09], [7.18, 7.2, 6.92], [7.24, 7.22, 9.22], [4.86, 7.17, 9.11], [7.15, 4.82, 9.11], [4.8, 4.8, 11.76], [7.2, 7.2, 11.76], [7.2, 7.2, 14.16], [4.8, 7.2, 14.16], [7.2, 4.8, 14.16], [4.8, 4.8, 16.57], [7.2, 7.2, 16.57], [7.2, 7.2, 18.97], [4.8, 7.2, 18.97], [7.2, 4.8, 18.97], [4.99, 4.81, 21.11], [7.6, 6.98, 21.28], [7.02, 7.25, 23.64], [4.76, 7.14, 23.01], [7.01, 4.72, 23.15], [4.2, 2.8, 43.44], [2.48, 2.8, 43.48], [1.73, 1.2, 42.92], [6.9, 1.2, 42.63], [9.51, 1.2, 42.69], [5.05, 1.2, 42.94], [9.12, 2.8, 41.87], [7.26, 2.8, 41.8], [4.23, 4.4, 40.97], [2.4, 4.4, 40.98], [1.88, 2.8, 40.1], [6.67, 2.8, 40.05], [0.04, 2.8, 40.05], [4.83, 2.8, 40.12], [9.09, 1.2, 39.22], [7.22, 1.2, 39.22], [4.26, 2.8, 38.29], [2.42, 2.8, 38.27], [1.87, 1.2, 37.41], [6.67, 1.2, 37.45], [0.03, 1.2, 37.43], [4.83, 1.2, 37.43], [9.06, 2.8, 36.57], [7.22, 2.8, 36.58], [4.26, 4.4, 35.64], [2.42, 4.4, 35.62], [1.87, 2.8, 34.76], [6.67, 2.8, 34.79], [0.03, 2.8, 34.78], [4.83, 2.8, 34.77], [9.06, 1.2, 33.91], [7.22, 1.2, 33.93], [4.26, 2.8, 32.98], [2.42, 2.8, 32.97], [1.87, 1.2, 32.1], [6.67, 1.2, 32.14], [0.03, 1.2, 32.12], [4.83, 1.2, 32.12], [9.06, 2.8, 31.26], [7.22, 2.8, 31.27], [4.28, 4.4, 30.32], [2.42, 4.39, 30.33], [1.87, 2.8, 29.47], [6.68, 2.8, 29.46], [0.03, 2.8, 29.46], [4.83, 2.8, 29.49], [9.05, 1.2, 28.58], [7.22, 1.2, 28.6], [4.3, 2.8, 27.66], [2.44, 2.8, 27.7], [1.99, 4.4, 26.82], [6.59, 4.41, 26.67], [0.11, 4.4, 26.77], [4.79, 4.4, 26.91], [9.04, 2.81, 26.04], [7.26, 2.79, 26.03], [4.2, 9.2, 43.44], [2.48, 9.2, 43.48], [1.73, 7.6, 42.92], [6.9, 7.6, 42.63], [9.51, 7.6, 42.69], [5.05, 7.6, 42.94], [9.12, 9.2, 41.87], [7.26, 9.2, 41.8], [4.23, 1.2, 40.97], [2.4, 1.2, 40.98], [1.88, 9.2, 40.1], [6.67, 9.2, 40.05], [0.04, 9.2, 40.05], [4.83, 9.2, 40.12], [9.09, 7.6, 39.22], [7.22, 7.6, 39.22], [4.26, 9.2, 38.29], [2.42, 9.2, 38.27], [1.87, 7.6, 37.41], [6.67, 7.6, 37.45], [0.03, 7.6, 37.43], [4.83, 7.6, 37.43], [9.06, 9.2, 36.57], [7.22, 9.2, 36.58], [4.26, 1.2, 35.64], [2.42, 1.2, 35.62], [1.87, 9.2, 34.76], [6.67, 9.2, 34.79], [0.03, 9.2, 34.78], [4.83, 9.2, 34.77], [9.06, 7.6, 33.91], [7.22, 7.6, 33.93], [4.26, 9.2, 32.98], [2.42, 9.2, 32.97], [1.87, 7.6, 32.1], [6.67, 7.6, 32.14], [0.03, 7.6, 32.12], [4.83, 7.6, 32.12], [9.06, 9.2, 31.26], [7.22, 9.2, 31.27], [4.28, 1.2, 30.32], [2.42, 1.2, 30.32], [1.87, 9.21, 29.49], [6.67, 9.2, 29.47], [0.03, 9.2, 29.46], [4.83, 9.2, 29.48], [9.04, 7.6, 28.6], [7.21, 7.6, 28.63], [4.3, 9.2, 27.63], [2.44, 9.21, 27.71], [1.97, 1.2, 26.88], [6.6, 1.17, 26.71], [0.12, 1.2, 26.75], [4.79, 1.2, 26.9], [9.04, 9.2, 25.98], [7.27, 9.18, 26.03], [4.2, 6.0, 43.44], [2.48, 6.0, 43.48], [1.73, 4.4, 42.92], [6.9, 4.4, 42.63], [9.51, 4.4, 42.69], [5.05, 4.4, 42.94], [9.12, 6.0, 41.87], [7.26, 6.0, 41.8], [4.23, 7.6, 40.97], [2.4, 7.6, 40.98], [1.88, 6.0, 40.1], [6.67, 6.0, 40.05], [0.04, 6.0, 40.05], [4.83, 6.0, 40.12], [9.09, 4.4, 39.22], [7.22, 4.4, 39.22], [4.26, 6.0, 38.29], [2.42, 6.0, 38.27], [1.87, 4.4, 37.41], [6.67, 4.4, 37.45], [0.03, 4.4, 37.43], [4.83, 4.4, 37.43], [9.06, 6.0, 36.57], [7.22, 6.0, 36.58], [4.26, 7.6, 35.64], [2.42, 7.6, 35.62], [1.87, 6.0, 34.76], [6.67, 6.0, 34.79], [0.03, 6.0, 34.78], [4.83, 6.0, 34.77], [9.06, 4.4, 33.91], [7.22, 4.4, 33.93], [4.26, 6.0, 32.98], [2.42, 6.0, 32.97], [1.87, 4.4, 32.1], [6.67, 4.4, 32.14], [0.03, 4.4, 32.12], [4.83, 4.4, 32.12], [9.06, 6.0, 31.26], [7.22, 6.0, 31.27], [4.28, 7.6, 30.32], [2.42, 7.6, 30.32], [1.87, 5.99, 29.49], [6.67, 5.99, 29.46], [0.03, 6.0, 29.46], [4.83, 6.0, 29.49], [9.05, 4.4, 28.59], [7.22, 4.4, 28.59], [4.3, 6.01, 27.64], [2.44, 5.99, 27.71], [1.92, 7.6, 27.02], [6.6, 7.61, 26.76], [0.12, 7.6, 26.76], [4.78, 7.6, 26.88], [9.04, 5.99, 26.02], [7.27, 6.03, 26.04]], "relaxed_positions_A": [[0.02, 0.0, 7.09], [2.38, 2.4, 6.92], [2.43, 2.42, 9.22], [0.06, 2.37, 9.11], [2.35, 0.02, 9.11], [0.0, 0.0, 11.76], [2.4, 2.4, 11.76], [2.4, 2.4, 14.16], [0.0, 2.4, 14.16], [2.4, 0.0, 14.16], [0.0, 0.0, 16.57], [2.4, 2.4, 16.57], [2.4, 2.4, 18.97], [0.0, 2.4, 18.97], [2.4, 0.0, 18.97], [9.47, 0.01, 21.3], [2.05, 2.17, 21.98], [2.73, 2.76, 24.05], [0.02, 2.77, 24.43], [0.16, 9.12, 24.46], [0.02, 4.8, 7.09], [2.38, 7.2, 6.92], [2.43, 7.22, 9.22], [0.06, 7.17, 9.11], [2.35, 4.82, 9.11], [0.0, 4.8, 11.76], [2.4, 7.2, 11.76], [2.4, 7.2, 14.16], [0.0, 7.2, 14.16], [2.4, 4.8, 14.16], [0.0, 4.8, 16.57], [2.4, 7.2, 16.57], [2.4, 7.2, 18.97], [0.0, 7.2, 18.97], [2.4, 4.8, 18.97], [-0.03, 4.79, 21.42], [2.19, 7.49, 21.62], [2.61, 7.08, 23.81], [0.09, 5.97, 24.45], [2.67, 4.92, 23.18], [4.82, 0.0, 7.09], [7.18, 2.4, 6.92], [7.24, 2.42, 9.22], [4.86, 2.37, 9.11], [7.15, 0.02, 9.11], [4.8, 0.0, 11.76], [7.2, 2.4, 11.76], [7.2, 2.4, 14.16], [4.8, 2.4, 14.16], [7.2, 0.0, 14.16], [4.8, 0.0, 16.57], [7.2, 2.4, 16.57], [7.2, 2.4, 18.97], [4.8, 2.4, 18.97], [7.2, 0.0, 18.97], [4.6, 0.04, 21.16], [7.83, 2.53, 21.2], [6.92, 2.36, 23.53], [4.62, 2.56, 22.94], [6.9, 9.49, 22.64], [4.82, 4.8, 7.09], [7.18, 7.2, 6.92], [7.24, 7.22, 9.22], [4.86, 7.17, 9.11], [7.15, 4.82, 9.11], [4.8, 4.8, 11.76], [7.2, 7.2, 11.76], [7.2, 7.2, 14.16], [4.8, 7.2, 14.16], [7.2, 4.8, 14.16], [4.8, 4.8, 16.57], [7.2, 7.2, 16.57], [7.2, 7.2, 18.97], [4.8, 7.2, 18.97], [7.2, 4.8, 18.97], [4.98, 4.88, 21.1], [7.6, 6.95, 21.26], [6.97, 7.27, 23.66], [4.67, 7.19, 23.03], [7.0, 4.64, 23.08], [4.2, 2.75, 43.47], [2.48, 2.76, 43.51], [1.73, 1.16, 42.96], [6.9, 1.15, 42.67], [9.51, 1.15, 42.72], [5.04, 1.15, 42.97], [9.11, 2.76, 41.9], [7.26, 2.75, 41.84], [4.23, 4.35, 41.01], [2.4, 4.35, 41.02], [1.88, 2.75, 40.13], [6.67, 2.75, 40.08], [0.04, 2.75, 40.08], [4.83, 2.75, 40.16], [9.09, 1.15, 39.26], [7.22, 1.15, 39.26], [4.26, 2.75, 38.33], [2.41, 2.75, 38.31], [1.86, 1.15, 37.45], [6.67, 1.15, 37.48], [0.02, 1.15, 37.47], [4.82, 1.15, 37.46], [9.06, 2.75, 36.6], [7.22, 2.75, 36.62], [4.26, 4.35, 35.67], [2.41, 4.35, 35.66], [1.86, 2.75, 34.79], [6.67, 2.75, 34.83], [0.02, 2.75, 34.81], [4.82, 2.75, 34.81], [9.06, 1.15, 33.95], [7.22, 1.15, 33.96], [4.26, 2.75, 33.02], [2.41, 2.75, 33.0], [1.86, 1.15, 32.14], [6.67, 1.15, 32.17], [0.02, 1.15, 32.16], [4.82, 1.15, 32.15], [9.06, 2.75, 31.29], [7.22, 2.75, 31.31], [4.28, 4.35, 30.36], [2.43, 4.35, 30.36], [1.86, 2.75, 29.54], [6.68, 2.75, 29.48], [0.03, 2.75, 29.48], [4.84, 2.75, 29.51], [9.04, 1.15, 28.6], [7.2, 1.15, 28.59], [4.3, 2.74, 27.7], [2.45, 2.75, 27.75], [1.96, 4.35, 27.01], [6.6, 4.37, 26.68], [0.14, 4.35, 26.74], [4.74, 4.34, 26.88], [9.03, 2.76, 26.01], [7.25, 2.74, 26.01], [4.2, 9.15, 43.47], [2.48, 9.16, 43.51], [1.73, 7.56, 42.96], [6.9, 7.55, 42.67], [9.51, 7.56, 42.72], [5.04, 7.55, 42.97], [9.11, 9.16, 41.9], [7.26, 9.15, 41.84], [4.23, 1.15, 41.01], [2.4, 1.15, 41.02], [1.88, 9.16, 40.13], [6.67, 9.15, 40.08], [0.04, 9.15, 40.08], [4.83, 9.16, 40.16], [9.09, 7.55, 39.26], [7.22, 7.55, 39.26], [4.26, 9.15, 38.33], [2.41, 9.16, 38.31], [1.86, 7.55, 37.45], [6.67, 7.55, 37.48], [0.02, 7.55, 37.47], [4.82, 7.55, 37.46], [9.06, 9.15, 36.6], [7.22, 9.15, 36.62], [4.26, 1.15, 35.67], [2.41, 1.15, 35.66], [1.86, 9.15, 34.79], [6.67, 9.15, 34.83], [0.02, 9.15, 34.81], [4.82, 9.15, 34.81], [9.06, 7.55, 33.95], [7.22, 7.55, 33.96], [4.26, 9.15, 33.02], [2.41, 9.16, 33.0], [1.86, 7.55, 32.14], [6.67, 7.55, 32.17], [0.02, 7.55, 32.16], [4.82, 7.55, 32.15], [9.06, 9.15, 31.29], [7.22, 9.15, 31.31], [4.28, 1.15, 30.36], [2.43, 1.15, 30.36], [1.86, 9.15, 29.54], [6.68, 9.16, 29.5], [0.03, 9.16, 29.48], [4.83, 9.16, 29.51], [9.05, 7.55, 28.6], [7.21, 7.56, 28.63], [4.3, 9.15, 27.68], [2.45, 9.15, 27.76], [1.95, 1.14, 27.02], [6.61, 1.12, 26.7], [0.14, 1.15, 26.73], [4.75, 1.15, 26.88], [9.04, 9.15, 25.97], [7.27, 9.13, 25.99], [4.2, 5.95, 43.47], [2.48, 5.96, 43.51], [1.73, 4.36, 42.96], [6.9, 4.35, 42.67], [9.51, 4.36, 42.72], [5.04, 4.35, 42.97], [9.11, 5.96, 41.9], [7.26, 5.95, 41.84], [4.23, 7.56, 41.01], [2.4, 7.55, 41.02], [1.88, 5.95, 40.13], [6.67, 5.95, 40.08], [0.04, 5.95, 40.08], [4.83, 5.95, 40.16], [9.09, 4.35, 39.26], [7.22, 4.35, 39.26], [4.26, 5.95, 38.33], [2.41, 5.95, 38.31], [1.86, 4.35, 37.45], [6.67, 4.35, 37.48], [0.02, 4.35, 37.47], [4.82, 4.35, 37.46], [9.06, 5.95, 36.6], [7.22, 5.95, 36.62], [4.26, 7.55, 35.67], [2.41, 7.55, 35.66], [1.86, 5.95, 34.79], [6.67, 5.95, 34.83], [0.02, 5.95, 34.81], [4.82, 5.95, 34.81], [9.06, 4.35, 33.95], [7.22, 4.35, 33.96], [4.26, 5.95, 33.02], [2.41, 5.95, 33.0], [1.86, 4.35, 32.14], [6.67, 4.35, 32.17], [0.02, 4.35, 32.16], [4.82, 4.35, 32.15], [9.06, 5.95, 31.29], [7.22, 5.95, 31.31], [4.28, 7.55, 30.36], [2.43, 7.55, 30.36], [1.86, 5.95, 29.54], [6.68, 5.95, 29.49], [0.03, 5.95, 29.48], [4.84, 5.95, 29.51], [9.04, 4.35, 28.6], [7.2, 4.35, 28.59], [4.3, 5.96, 27.69], [2.45, 5.95, 27.77], [1.95, 7.55, 27.04], [6.62, 7.56, 26.77], [0.14, 7.55, 26.74], [4.76, 7.55, 26.89], [9.04, 5.95, 26.0], [7.26, 5.98, 26.03]], "largest_force_eV_per_A": 0.076}, "notes_on_the_results": {"warnings": ["The slab of CsPbF₃ carries a field, by which its levels are put 0.12 eV higher at the interface than in its middle. The values are less sure for that.", "The joined cell has rearranged, moving an atom of F in CsPbF₃ by 2.4 Å, and another search could end elsewhere.", "The crystals have begun to react or mix, and the values include that. These atoms have lost at least half of their shortest bonds to their own crystal, and are bonded to the other: 2 F of CsPbF₃ (from Pb to Si).", "The comparison with measurements had no search of the whole zone, and took every spin–orbit shift from r²SCAN, so it doesn't test how the edges of CsPbF₃ are found here."]}, "run_times": ["structure search with the learned potential PET-MAD and D3 (248 atoms): 743 s on 16 vCPUs (AMD EPYC).", "r²SCAN+rVV10 potentials and edges of a bulk crystal in our DFT code, 2 runs (5 to 8 atoms): 5 to 9 s each on 16 vCPUs (AMD EPYC).", "HSE06 band edges of a bulk crystal in our DFT code, 2 runs (5 to 8 atoms): 5 to 6 s each on 16 vCPUs (AMD EPYC).", "r²SCAN+rVV10 relaxation of a slab in our DFT code, 5 runs (80 to 248 atoms): 39 to 1,933 s each on 16 vCPUs (Intel Xeon).", "r²SCAN+rVV10 single point of a slab in our DFT code, 5 runs (80 to 248 atoms): 48 to 200 s each on 16 vCPUs (Intel Xeon).", "HSE06 band edges of CsPbF₃, at listed points and over the zone, in our DFT code (5 atoms): 9 s on 16 vCPUs (AMD EPYC).", "HSE06 band edges of CsPbF₃ over the zone, without and with spin–orbit coupling, each started from r²SCAN, in our DFT code (5 atoms): 24 s on 16 vCPUs (Intel Xeon).", "HSE06 band edges of SiC, at listed points and over the zone, in our DFT code (8 atoms): 7 s on 16 vCPUs (AMD EPYC)."]}